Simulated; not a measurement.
{"reaction": "BCl3 + Al(C2H5)3 → BCl2CH2CH3 + Al(C2H5)2Cl", "what": "Exchange of ligands in the gas: Cl on B changes places with C2H5 on the Al of Al(C2H5)3.", "about": "One reaction of two uncharged molecules in the gas. The first is a precursor for atomic layer or chemical vapour deposition, a fragment of one or the product of its earlier exchanges, and the other a co-reactant, etchant, by-product or radical that it may meet. Such reactions run where doses overlap, and are only analogues of those on a surface. The reaction was listed by rule, so the same pair may react faster in another way, and its molecules may never have been made. Each is taken as a monomer, though some, such as BH3 and many of Al's, dimerise. Formulas show which atoms are joined, and no multiple bonds.", "method": {"program": "PySCF 2.15.1, in Gaussian basis sets with density fitting. Elements beyond Kr have scalar-relativistic core potentials, and lighter ones no relativity.", "search": "The learned potential OrbMol-v2 searched each molecule's shapes, conformers and spins. It sought the path from random guesses with the bonds half made, and by drawing the free molecules together, and followed each saddle down on both sides. Isomers of one complex are taken to interconvert freely.", "structures": "The lowest few forms of each molecule and the lowest path's saddles were relaxed in ωB97X-D3(BJ), in def2-TZVP with def2-SVP on C and H. So were that path's intermediates, and the reactants' complex and the deepest one where the potential binds them by over 34 kJ/mol, in one whole spin. That functional also gave the harmonic vibrations (by finite differences), the dipoles, the Mayer bond orders and the Hirshfeld charges, whose free atoms are spherical, spin-restricted Hartree–Fock ones.", "energies": "Single points on those structures in def2-TZVPD, with no counterpoise correction. ωB97M-V is the main method, and each molecule has the spin that is lowest in it. Open shells are unrestricted, and so is a singlet saddle, pair's complex or molecule with a partly filled d shell, where ωB97X-D3(BJ) finds that lower. Those states were tested for stability only in that functional, from which the others start. The d⁰ molecules of Cr, Ru and Os were tested too, unless a doubt says otherwise, but are taken as open shells only where all four functionals prefer that by 8 kJ/mol or more, since exact exchange favours it. Other singlet molecules are restricted and untested. r²SCAN has no exact exchange, and usually puts barriers too low. Spin–orbit coupling is left out, but for the levels of free O, OH and halogen atoms, which are from separate first-order PBE0 runs in our DFT code.", "CCSD(T)": "On restricted Hartree–Fock orbitals with a frozen core, in def2-TZVPP, plus MP2's change on going to def2-QZVPP. It isn't extrapolated to a complete basis. Transition metals' outer s and p shells, and the d shells of Ga to Br and In to I, are correlated in these valence bases with no counterpoise correction, which overbinds their saddles and complexes (by up to 26 kJ/mol, or 39%, in a few tests in MP2).", "thermal_terms": "Ideal gases at 1 bar, of rigid rotors with unscaled harmonic vibrations, each in one conformer. The entropy of modes under about 100 cm⁻¹ is damped by Grimme's formula. All the methods share these terms.", "rates": "Transition-state theory from the free reactants over each saddle, with Eckart's tunnelling. That is in series with their meeting, as hard spheres 5 Å across, and with the products' parting, by detailed balance with such a meeting (or for a single product, with its falling apart at kT/h). They're forward rates, in the limit of high pressure, with any complex in a steady state. An error of 10 kJ/mol changes one eightfold at 300 °C. The shared entropies' error can be tenfold too, and isn't in the spread."}, "known_errors": ["Against measurements on small molecules, ωB97M-V missed three of our five marks. Its reaction enthalpies are off by 7 kJ/mol on average (8%) in 27 cases with no transition metal, which passed, and by 20 (24%) in 14 with one, which missed. Its 16 rates of abstraction are off threefold on average, which passed. Its 12 other rates are off twentyfold, and their changes between like cases by 106%, which missed. The worst are its only two of transition metals: Ti(NMe2)4 with NH3 is ten million times too slow, for no known reason, and Fe(CO)4 with H2, which changes spin, 20,000 times too fast. Its 20 activation energies are off by 7 kJ/mol (42%), which missed. In that order CCSD(T), which lacks that Ti case, is off by 6%, 16%, elevenfold, eightfold and 21%. Four more cases have no calculated rate. Nearly all the rates are of silanes and germanes, and none is of Mo, W, Ru, Rh or Ir, nor of an exchange between centres, a silylation, an addition to an oxo or a transfer of O.", "In 47 random cases with a rate, most of them small, a separate search from other random starts gave one over ten times higher in 1 (2%), by 300,000 times, and over ten times lower in 2.", "DFT refines only the potential's lowest saddle for a stage, unless that fails. "], "molecules": {"BCl3": {"spin": "singlet", "reacting_bonds": ["B–Cl 1.74 Å, order 1.33"], "charges_e": ["B +0.16"], "dipole_D": 0.0, "symmetry_number": 6}, "Al(C2H5)3": {"spin": "singlet", "reacting_bonds": ["Al–C 1.96 Å, order 1.03"], "charges_e": ["Al +0.57"], "dipole_D": 0.0, "symmetry_number": 3}, "BCl2CH2CH3": {"spin": "singlet", "reacting_bonds": ["B–C 1.56 Å, order 1.15"], "charges_e": ["B +0.18"], "dipole_D": 1.57, "symmetry_number": 1}, "Al(C2H5)2Cl": {"spin": "singlet", "reacting_bonds": ["Al–Cl 2.11 Å, order 1.14"], "charges_e": ["Al +0.56"], "dipole_D": 2.16, "symmetry_number": 2}}, "reaction_enthalpy_at_298_K_kJ_mol": {"ωB97M-V": -126.7, "PW6B95-D3(BJ)": -125.5, "PBE0-D3(BJ)": -124.8, "r²SCAN-D4": -126.2, "CCSD(T)": -127.3, "range": "2.5 kJ/mol, 2% of their mean size", "signs": "agree"}, "of_which_zero_point_kJ_mol": 5.1, "reaction_entropy_at_298_K_J_mol_K": 12.2, "ωB97M-V_reaction_free_energy_at_1_bar_kJ_mol": {"100 °C": -131.4, "200 °C": -132.8, "300 °C": -134.2, "400 °C": -135.5}, "paths": [{"whole_spin": "singlet", "tries": 208, "path": "The lowest found. A lower one may exist.", "stages": [{"imaginary_mode_cm-1": "252i", "enthalpy_over_the_free_reactants_at_298_K_kJ_mol": {"ωB97M-V": -5.8, "PW6B95-D3(BJ)": -9.2, "PBE0-D3(BJ)": -9.3, "r²SCAN-D4": -8.5, "range": "3.5 kJ/mol, 43% of their mean size", "signs": "agree"}, "of_which_zero_point_kJ_mol": 6.1, "entropy_at_298_K_J_mol_K": -187.3, "parting": ["B–Cl 1.81 Å, order 1.06", "Al–C 2.00 Å, order 0.89"], "forming": ["B–C 2.57 Å, order 0.17", "Al–Cl 2.49 Å, order 0.33"], "charge_on_the_first_reactants_atoms_e": 0.14, "structure_Å": "Cl 0.00 0.00 0.00; B 0.84 -0.74 -1.34; Cl 1.31 -2.42 -1.29; Cl 1.84 0.35 -2.38; Al -0.41 0.65 -3.42; C 0.20 0.75 -5.29; H 0.85 -0.11 -5.52; H -0.68 0.63 -5.95; C 0.92 2.07 -5.61; H 1.25 2.13 -6.66; H 1.82 2.20 -4.98; H 0.27 2.94 -5.42; C -1.12 2.24 -2.53; H -1.77 1.94 -1.68; H -1.80 2.71 -3.26; C -0.09 3.27 -2.05; H 0.58 3.58 -2.86; H -0.56 4.19 -1.65; H 0.54 2.86 -1.25; C -1.15 -1.14 -2.91; H -1.26 -1.56 -1.90; H -2.18 -0.74 -3.08; C -0.86 -2.24 -3.93; H -1.52 -3.11 -3.81; H -0.97 -1.88 -4.96; H 0.18 -2.61 -3.84"}], "lowest_complexes_found": [{"what": "the products' complex", "enthalpy_over_the_free_reactants_at_298_K_kJ_mol": {"ωB97M-V": -176.1, "PW6B95-D3(BJ)": -175.9, "PBE0-D3(BJ)": -179.2, "r²SCAN-D4": -174.4, "range": "4.8 kJ/mol, 3% of their mean size", "signs": "agree"}, "entropy_at_298_K_J_mol_K": -181.7, "parting": ["B–Cl 1.99 Å, order 0.74", "Al–C 4.07 Å, order 0.00"], "forming": ["B–C 1.58 Å, order 1.20", "Al–Cl 2.30 Å, order 0.62"], "other_bonds_between_the_two": ["Cl–Al 2.31 Å, order 0.61"], "charge_on_the_first_reactants_atoms_e": -0.01}, {"what": "the reactants' complex", "enthalpy_over_the_free_reactants_at_298_K_kJ_mol": {"ωB97M-V": -22.6, "PW6B95-D3(BJ)": -23.9, "PBE0-D3(BJ)": -20.7, "r²SCAN-D4": -18.8, "range": "5.1 kJ/mol, 24% of their mean size", "signs": "agree"}, "entropy_at_298_K_J_mol_K": -162.5, "parting": ["B–Cl 1.76 Å, order 1.19", "Al–C 1.97 Å, order 1.02"], "forming": ["B–C 3.32 Å, order 0.00", "Al–Cl 2.73 Å, order 0.20"], "charge_on_the_first_reactants_atoms_e": 0.2}]}], "rates": {"°C": [100, 200, 300, 400], "log10_rate_constant_cm3_per_molecule_and_s": {"ωB97M-V": [-15.4, -15.3, -15.2, -15.2], "PW6B95-D3(BJ)": [-14.9, -14.9, -14.9, -14.9], "PBE0-D3(BJ)": [-14.9, -14.9, -14.9, -14.9], "r²SCAN-D4": [-15.0, -15.0, -15.0, -14.9], "range": [0.5, 0.4, 0.3, 0.3]}, "ωB97M-V_log10_chance_per_collision": [-5.8, -5.8, -5.8, -5.7], "ωB97M-V_limited_at_300_°C_by": "a saddle", "ωB97M-V_tunnelling_factor_at_the_highest_saddle": [1.0, 1.0, 1.0, 1.0]}, "doubts": ["Some of these results are doubtful; see the notes after them."], "notes_on_the_results": {"doubts": ["Its highest saddle lies below the free reactants in electronic energy, where transition-state theory overstates the rate. No barrier was sought on the way into the complex before it."]}, "run_times": ["search over shapes, conformers and spins, with the learned potential OrbMol-v2, 4 runs (4 to 22 atoms): 11 to 98 s each on 4 vCPUs (AMD EPYC).", "ωB97X-D3(BJ) relaxations and vibrations, and single points in four functionals, in PySCF (4 atoms): 66 s on 4 vCPUs (AMD EPYC).", "ωB97X-D3(BJ) relaxations and vibrations, and single points in four functionals, in PySCF, 3 runs (10 to 22 atoms): 192 to 856 s each on 8 vCPUs (AMD EPYC, Intel Xeon).", "search for a reaction's path, with the learned potential OrbMol-v2, 2 runs (26 atoms): 587 to 1,221 s each on 16 vCPUs (AMD EPYC, Intel Xeon).", "ωB97X-D3(BJ) saddle search and vibrations, and single points in four functionals, in PySCF (26 atoms): 1,844 s on 16 vCPUs (AMD EPYC).", "ωB97X-D3(BJ) relaxation of a complex, its vibrations, and single points in four functionals, in PySCF, 2 runs (26 atoms): 1,778 to 2,089 s each on 16 vCPUs (AMD EPYC, Intel Xeon).", "CCSD(T) in a triple-zeta basis, and MP2 in that and a quadruple-zeta one, in PySCF (4 atoms): 63 s on 4 vCPUs (AMD EPYC).", "CCSD(T) in a triple-zeta basis, and MP2 in that and a quadruple-zeta one, in PySCF (22 atoms): 1,993 s on 32 vCPUs (AMD EPYC).", "CCSD(T) in a triple-zeta basis, and MP2 in that and a quadruple-zeta one, in PySCF (10 atoms): 321 s on 8 vCPUs (AMD EPYC).", "CCSD(T) in a triple-zeta basis, and MP2 in that and a quadruple-zeta one, in PySCF (16 atoms): 795 s on 16 vCPUs (AMD EPYC)."]}